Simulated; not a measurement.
{"formula": "V4MoSe10", "space_group": "R3m", "property": "Bader charges", "method": {"name": "r²SCAN+rVV10, with Bader's analysis of the density", "program": "our DFT code", "known_error": "In our tests on over 100 crystals, our DFT code's and VASP's mean charges of an element differed by 0.01 e in the median, and by about 0.3 e at most, in perchlorates, where our DFT code's match a calculation with all the electrons."}, "notes": ["Sites are numbered by element in the order of the structure's list, and are given only where an element's atoms differ by 0.05 e or more.", "A Bader charge is not an oxidation state: in a salt it's usually smaller, and in an alloy it also counts how the atoms share the space.", "Our own script averages the atoms' charges, and gives any maximum of the density on a bond between two like atoms of a non-metal or metalloid to those atoms.", "The remaining notes are on the crystal's structure and ground state.", "r²SCAN+rVV10 can choose the wrong magnetic order, or give one to a crystal that really has none."], "caution": "The crystal's structure or ground state is in some doubt; see the notes after the results.", "values": {"mean_charges_e": {"V": 1.36, "Mo": 1.07, "Se": -0.65}, "charges_of_unlike_sites_e": {"Se1": -0.68, "Se2": -0.68, "Se3": -0.68, "Se4": -0.68, "Se5": -0.53, "Se6": -0.53, "Se7": -0.68, "Se8": -0.68, "Se9": -0.68, "Se10": -0.68}, "mean_basin_volumes_Å3": {"V": 9.9, "Mo": 13.9, "Se": 25.5}}, "structure": {"cell": {"a": 3.329, "c": 96.254}, "sites": [["V", "3a", 0, 0, 0], ["V", "3a", 0, 0, 0.2004], ["V", "3a", 0, 0, 0.3998], ["V", "3a", 0, 0, 0.6002], ["Mo", "3a", 0, 0, 0.8003], ["Se", "3a", 0, 0, 0.05], ["Se", "3a", 0, 0, 0.0829], ["Se", "3a", 0, 0, 0.2505], ["Se", "3a", 0, 0, 0.2834], ["Se", "3a", 0, 0, 0.4498], ["Se", "3a", 0, 0, 0.4841], ["Se", "3a", 0, 0, 0.6502], ["Se", "3a", 0, 0, 0.6831], ["Se", "3a", 0, 0, 0.8507], ["Se", "3a", 0, 0, 0.8836]], "relaxed_in": "r²SCAN+rVV10", "starting_structure": "a guess, made by putting other elements into another crystal's structure, and relaxing or resizing it with learned potentials"}, "ground_state": {"method": "r²SCAN+rVV10", "program": "our DFT code", "energy_above_hull_meV_per_atom": 5, "magnetic_order": "ferrimagnetic", "kind_of_order_is_decided_in_this_method": false}, "notes_on_the_results": {"notes": ["The remaining notes are on the crystal's structure and ground state.", "The magnetic order is undecided, since the lowest states are too close to rank with confidence. Its opposed V moments are equal, as in an antiferromagnet, and it counts as ferrimagnetic only because no symmetry relates their sites.", "Calculated moments can open a gap as narrow as this crystal's in one that is really a metal, as r²SCAN's do in TaSe₂, though a real gap may also be wider."]}, "run_times": {"this_property": ["Our DFT code, r²SCAN+rVV10 single point with Bader charges (15 atoms, 512 k-points, spin-polarised): 1.9 min on 16 vCPUs (AMD EPYC)."]}}